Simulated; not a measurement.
{"material": "P6₃mc CdSe(10-10) on Fm-3m ZrO₂(111)", "family": "junctions of semiconductors and insulators", "design": {"substrate": "ZrO2 Fm-3m", "film": "CdSe", "fit": 1}, "method": "One abrupt interface between two stoichiometric slabs in vacuum, at 0 K, with the film strained to the substrate. Indices are on the axes of each space group's standard setting. Each crystal was relaxed beforehand in r²SCAN+rVV10 in VASP. The learned potential PET-MAD ranked its faces and endings, and with D3 chose the arrangement, and but for magnetic metals and some other magnets set the film's thinning and inner displacements and each slab's far face, which DFT holds as they are. r²SCAN+rVV10 in our DFT code (PAW, 480 eV, dipole correction) relaxed up to 6 Å on each side of the interface, and the same atoms of each slab alone, for up to three pairs of endings. The values are those of the pair with the highest work of separation less the cost of its two cuts, which is the potential's less what the bare slabs gain in DFT. Band edges are those of the unstrained bulk crystals in HSE06, plus any spin–orbit shift from r²SCAN in VASP, lined up by the atoms' potentials in each slab's middle, and followed to the interface along any field there.", "check_against_measurements": {"summary": "The valence offsets were compared with published measurements on 103 pairs, whatever face was measured, and the conduction offsets on 40, many of them derived from measured gaps. They were 0.91 and 0.93 eV off (root mean square). Half of the valence offsets were within 0.38 eV, but 19 missed by over 1 eV, and the worst by 3.9 eV. Sorted afterwards, those with a face that is said to be made neutral by a partly filled plane, or with a warning of a field, did no better than predicting no change, and those with a gap of over 6 eV were about 1.2 eV off. The work and the dipole are unchecked. About a fifth of the library was added after this comparison: most of its magnets, ordered alloys and semimetals, every crystal of over 24 atoms, and those with Pr, Nd or a noble gas.", "properties": {"valence offset": {"bar": "missed, with a mean error in a change of 0.92 eV, against a bar of 0.35 and 1.76 for predicting no change", "least_change_taken_as_resolved": "0.95 eV"}, "conduction offset": {"bar": "missed, with a mean error in a change of 0.70 eV, against a bar of 0.35 and 1.42 for predicting no change", "least_change_taken_as_resolved": "0.95 eV"}}}, "known_limit": "Our DFT code often warns that a k-mesh, which is shifted off Γ, lacks the crystal's symmetry. For 107 bulk crystals with that warning, the HSE06 gaps were within 0.1 eV of VASP's. Its effect on the slabs is untested.", "warnings": ["Nothing tests how far the two crystals would react in time, or whether this interface could be grown. Other faces, endings or oxygen contents can give very different values."], "substrate": {"formula": "ZrO2", "space_group": "Fm-3m", "lattice_lengths_A": [5.081, 5.081, 5.081], "face": "(111)", "cells_in_the_ending": 1, "outer_planes_before_relaxing": "O, Zr at 0.7 Å, O at 1.5 Å, O at 2.9 Å", "on_the_relaxed_bare_face": "each element's outermost atom lies at a depth of 0.0 Å for O and 0.8 Å for Zr", "hse06_gap_eV": 5.0, "r2scan_rvv10_gap_without_spin_orbit_coupling_eV": 3.89, "spin_orbit_coupling_included": true, "bare_ionisation_energy_eV": 7.88, "bare_electron_affinity_eV": 2.88}, "film": {"formula": "CdSe", "space_group": "P6_3mc", "lattice_lengths_A": [4.328, 4.328, 7.049], "face": "(10-10)", "cells_in_the_ending": 1, "outer_planes_before_relaxing": "CdSe, CdSe at 1.2 Å", "on_the_relaxed_bare_face": "each element's outermost atom lies at a depth of 0.0 Å for Se and 0.9 Å for Cd", "note": "The lattice lengths are the unstrained crystal's, and the bare levels the strained film's.", "hse06_gap_eV": 1.46, "r2scan_rvv10_gap_without_spin_orbit_coupling_eV": 1.08, "spin_orbit_coupling_included": true, "bare_ionisation_energy_eV": 6.22, "bare_electron_affinity_eV": 4.76}, "fit": "3 cells of CdSe(10-10) on 8 of ZrO₂(111), with [0001] along [10-1], in 89.4 Å² and 240 atoms; the film is strained by +1.9% and −4.2% in the plane and +1.4% along its normal", "values": {"valence_offset_eV": 2.37, "conduction_offset_eV": -1.16, "work_of_separation_J_per_m2": 0.44, "shortest_distance_across_A": 2.25, "interface_dipole_eV": 0.71, "alignment": "straddling (type I), with the lower conduction edge in CdSe and the higher valence edge in CdSe"}, "standard_errors": {}, "definitions": {"valence_offset_eV": "The film's valence edge less the substrate's.", "conduction_offset_eV": "The film's conduction edge less the substrate's.", "work_of_separation_J_per_m2": "The energy to part the interface into two relaxed slabs, with the film still strained.", "shortest_distance_across_A": "The shortest distance between an atom of the substrate and one of the film.", "interface_dipole_eV": "How far joining raises the film's levels against the substrate's, from where a common vacuum level puts them."}, "search": ["the learned potential PET-MAD, with D3's dispersion, relaxed 32 placings, and has a work of separation of 0.50 J/m² for this one", "ZrO₂ ends, before relaxing and in one cell of its face, in O, Zr at 0.7 Å, O at 1.5 Å, O at 2.9 Å", "CdSe ends, before relaxing and in one cell of its face, in CdSe, CdSe at 1.2 Å"], "other_endings": [], "bonding": "shortest distance across 2.25 Å (Cd–O, the film's atom first); contacts within 1.17 times their covalent radii and 0.7 Å of both atoms' shortest: Cd–O 3.4 per nm² at 2.25–2.38 Å, Se–Zr 3.4 per nm² at 2.99–3.24 Å", "structure": {"cell_A": [[7.185, 0.0, 0.0], [0.0, 12.445, 0.0], [0.0, 0.0, 56.0]], "symbols": "O Zr O O Zr O O Zr O O Zr O O Zr O O Zr O O Zr O O Zr O O Zr O O Zr O O Zr O O Zr O O Zr O O Zr O O Zr O O Zr O O Zr O O Zr O O Zr O O Zr O O Zr O O Zr O O Zr O O Zr O O Zr O O Zr O O Zr O O Zr O O Zr O O Zr O O Zr O O Zr O O Zr O O Zr O O Zr O O Zr O O Zr O O Zr O O Zr O O Zr O O Zr O O Zr O O Zr O O Zr O O Zr O O Zr O O Zr O O Zr O O Zr O O Zr O O Zr O O Zr O O Zr O O Zr O O Zr O O Zr O Cd Se Cd Se Cd Se Cd Se Cd Se Cd Se Cd Se Cd Se Cd Se Cd Se Cd Se Cd Se Cd Se Cd Se Cd Se Cd Se Cd Se Cd Se Cd Se Cd Se Cd Se Cd Se Cd Se Cd Se Cd Se Cd Se Cd Se Cd Se Cd Se Cd Se Cd Se Cd Se Cd Se Cd Se Cd Se Cd Se", "substrate_atoms": 168, "positions_from_the_learned_potential_A": [[0.0, 2.07, 7.06], [7.18, 12.44, 7.85], [1.8, 1.04, 8.59], [0.0, 12.44, 10.0], [1.79, 1.03, 10.75], [0.0, 2.07, 11.47], [1.8, 1.04, 12.94], [0.0, 2.07, 13.68], [0.0, 0.0, 14.41], [0.0, 2.07, 15.88], [0.0, 0.0, 16.61], [1.8, 1.04, 17.34], [0.0, 0.0, 18.81], [1.8, 1.04, 19.54], [0.0, 2.07, 20.28], [1.79, 1.15, 21.76], [0.01, 2.11, 22.5], [0.09, 12.37, 23.23], [7.1, 1.94, 24.65], [0.02, 12.43, 25.41], [1.83, 1.05, 26.11], [3.6, 2.07, 7.06], [3.59, 12.44, 7.85], [5.39, 1.04, 8.59], [3.59, 12.44, 10.0], [5.38, 1.03, 10.75], [3.59, 2.07, 11.47], [5.39, 1.04, 12.94], [3.59, 2.07, 13.68], [3.59, 0.0, 14.41], [3.59, 2.07, 15.88], [3.59, 0.0, 16.61], [5.39, 1.04, 17.34], [3.59, 0.0, 18.81], [5.39, 1.04, 19.54], [3.59, 2.07, 20.28], [5.4, 1.05, 21.83], [3.58, 2.07, 22.45], [3.52, 12.42, 23.15], [3.64, 2.04, 24.54], [3.61, 0.07, 25.3], [5.34, 1.01, 26.25], [1.8, 5.19, 7.06], [1.79, 3.1, 7.85], [3.59, 4.15, 8.59], [1.8, 3.11, 10.0], [3.59, 4.15, 10.75], [1.8, 5.18, 11.47], [3.59, 4.15, 12.94], [1.8, 5.19, 13.68], [1.8, 3.11, 14.41], [1.8, 5.19, 15.88], [1.8, 3.11, 16.61], [3.59, 4.15, 17.34], [1.8, 3.11, 18.81], [3.59, 4.15, 19.54], [1.8, 5.19, 20.28], [3.53, 4.12, 21.77], [1.77, 5.17, 22.53], [1.74, 3.21, 23.38], [1.87, 5.39, 24.88], [1.77, 3.06, 25.51], [3.53, 3.59, 26.51], [0.0, 8.3, 7.06], [7.18, 6.21, 7.85], [1.8, 7.26, 8.59], [0.0, 6.22, 10.0], [1.79, 7.26, 10.75], [0.0, 8.3, 11.47], [1.8, 7.26, 12.94], [0.0, 8.3, 13.68], [0.0, 6.22, 14.41], [0.0, 8.3, 15.88], [0.0, 6.22, 16.61], [1.8, 7.26, 17.34], [0.0, 6.22, 18.81], [1.8, 7.26, 19.54], [0.0, 8.3, 20.28], [1.78, 7.25, 21.81], [0.04, 8.3, 22.5], [7.06, 6.05, 23.27], [0.47, 7.96, 24.66], [6.97, 6.1, 25.42], [2.53, 7.73, 26.58], [5.39, 5.19, 7.06], [5.39, 3.1, 7.85], [0.0, 4.15, 8.59], [5.39, 3.11, 10.0], [7.18, 4.15, 10.75], [5.39, 5.18, 11.47], [7.19, 4.15, 12.94], [5.39, 5.19, 13.68], [5.39, 3.11, 14.41], [5.39, 5.19, 15.88], [5.39, 3.11, 16.61], [7.19, 4.15, 17.34], [5.39, 3.11, 18.81], [0.0, 4.15, 19.54], [5.39, 5.19, 20.28], [0.03, 4.12, 21.71], [5.35, 5.16, 22.45], [5.43, 3.21, 23.26], [5.15, 5.17, 24.89], [5.35, 3.0, 25.43], [7.14, 4.1, 25.95], [3.6, 8.3, 7.06], [3.59, 6.21, 7.85], [5.39, 7.26, 8.59], [3.59, 6.22, 10.0], [5.38, 7.26, 10.75], [3.59, 8.3, 11.47], [5.39, 7.26, 12.94], [3.59, 8.3, 13.68], [3.59, 6.22, 14.41], [3.59, 8.3, 15.88], [3.59, 6.22, 16.61], [5.39, 7.26, 17.34], [3.59, 6.22, 18.81], [5.39, 7.26, 19.54], [3.59, 8.3, 20.28], [5.4, 7.3, 21.74], [3.61, 8.3, 22.39], [3.62, 6.24, 23.16], [3.52, 8.44, 24.47], [3.57, 6.53, 25.28], [5.4, 7.46, 26.01], [1.8, 11.41, 7.06], [1.79, 9.33, 7.85], [3.59, 10.37, 8.59], [1.8, 9.33, 10.0], [3.59, 10.37, 10.75], [1.8, 11.41, 11.47], [3.59, 10.37, 12.94], [1.8, 11.41, 13.68], [1.8, 9.33, 14.41], [1.8, 11.41, 15.88], [1.8, 9.33, 16.61], [3.59, 10.37, 17.34], [1.8, 9.33, 18.81], [3.59, 10.37, 19.54], [1.8, 11.41, 20.28], [3.69, 10.32, 21.76], [1.79, 11.4, 22.48], [1.74, 9.44, 23.13], [1.87, 11.37, 24.76], [1.78, 9.33, 25.38], [3.75, 10.49, 26.35], [5.39, 11.41, 7.06], [5.39, 9.33, 7.85], [0.0, 10.37, 8.59], [5.39, 9.33, 10.0], [7.18, 10.37, 10.75], [5.39, 11.41, 11.47], [7.19, 10.37, 12.94], [5.39, 11.41, 13.68], [5.39, 9.33, 14.41], [5.39, 11.41, 15.88], [5.39, 9.33, 16.61], [7.19, 10.37, 17.34], [5.39, 9.33, 18.81], [0.0, 10.37, 19.54], [5.39, 11.41, 20.28], [7.13, 10.35, 21.7], [5.43, 11.4, 22.46], [5.54, 9.3, 23.35], [5.35, 11.52, 24.58], [5.3, 9.44, 25.42], [7.09, 10.22, 25.88], [6.25, 2.8, 48.05], [3.9, 2.8, 48.94], [3.2, 0.72, 47.52], [0.48, 0.72, 47.36], [6.75, 4.87, 44.87], [4.1, 4.88, 44.99], [3.21, 2.8, 43.63], [0.56, 2.8, 43.6], [6.8, 2.8, 41.12], [4.15, 2.8, 41.16], [3.21, 0.73, 39.83], [0.56, 0.72, 39.8], [6.8, 4.87, 37.32], [4.15, 4.88, 37.36], [3.21, 2.8, 36.03], [0.56, 2.8, 36.0], [6.8, 2.8, 33.52], [4.15, 2.8, 33.56], [3.32, 0.72, 32.13], [0.65, 0.72, 32.34], [6.74, 4.76, 29.8], [4.09, 5.02, 29.8], [3.13, 2.9, 28.65], [0.52, 2.75, 28.5], [6.25, 6.94, 48.05], [3.9, 6.95, 48.94], [3.2, 4.87, 47.52], [0.48, 4.87, 47.36], [6.75, 9.02, 44.87], [4.1, 9.02, 44.99], [3.21, 6.95, 43.63], [0.56, 6.95, 43.6], [6.8, 6.94, 41.12], [4.15, 6.95, 41.16], [3.21, 4.88, 39.83], [0.56, 4.87, 39.8], [6.8, 9.02, 37.32], [4.15, 9.02, 37.36], [3.21, 6.95, 36.03], [0.56, 6.95, 36.0], [6.8, 6.94, 33.52], [4.15, 6.95, 33.56], [3.19, 4.87, 32.25], [0.55, 4.87, 32.24], [6.87, 9.02, 29.54], [4.19, 8.99, 29.82], [2.79, 7.07, 28.72], [0.25, 6.76, 28.32], [6.25, 11.09, 48.05], [3.9, 11.1, 48.94], [3.2, 9.02, 47.52], [0.48, 9.02, 47.36], [6.75, 0.72, 44.87], [4.1, 0.73, 44.99], [3.21, 11.1, 43.63], [0.56, 11.09, 43.6], [6.8, 11.09, 41.12], [4.15, 11.1, 41.16], [3.21, 9.02, 39.83], [0.56, 9.02, 39.8], [6.8, 0.72, 37.32], [4.15, 0.73, 37.36], [3.21, 11.1, 36.03], [0.56, 11.09, 36.0], [6.8, 11.09, 33.52], [4.15, 11.1, 33.56], [3.15, 9.03, 32.26], [0.51, 9.01, 32.12], [6.95, 0.73, 29.89], [4.26, 0.75, 29.67], [3.21, 11.03, 28.58], [0.62, 11.21, 28.44]], "relaxed_positions_A": [[0.0, 2.07, 7.06], [7.18, 12.44, 7.85], [1.8, 1.04, 8.59], [0.0, 12.44, 10.0], [1.79, 1.03, 10.75], [0.0, 2.07, 11.47], [1.8, 1.04, 12.94], [0.0, 2.07, 13.68], [0.0, 0.0, 14.41], [0.0, 2.07, 15.88], [0.0, 0.0, 16.61], [1.8, 1.04, 17.34], [0.0, 0.0, 18.81], [1.8, 1.04, 19.54], [0.0, 2.07, 20.28], [1.79, 1.14, 21.76], [0.01, 2.1, 22.52], [0.09, 12.36, 23.24], [7.09, 1.92, 24.66], [0.02, 12.42, 25.44], [1.83, 1.04, 26.1], [3.6, 2.07, 7.06], [3.59, 12.44, 7.85], [5.39, 1.04, 8.59], [3.59, 12.44, 10.0], [5.38, 1.03, 10.75], [3.59, 2.07, 11.47], [5.39, 1.04, 12.94], [3.59, 2.07, 13.68], [3.59, 0.0, 14.41], [3.59, 2.07, 15.88], [3.59, 0.0, 16.61], [5.39, 1.04, 17.34], [3.59, 0.0, 18.81], [5.39, 1.04, 19.54], [3.59, 2.07, 20.28], [5.4, 1.05, 21.82], [3.58, 2.07, 22.46], [3.52, 12.43, 23.16], [3.64, 2.05, 24.55], [3.61, 0.07, 25.31], [5.33, 1.0, 26.26], [1.8, 5.19, 7.06], [1.79, 3.1, 7.85], [3.59, 4.15, 8.59], [1.8, 3.11, 10.0], [3.59, 4.15, 10.75], [1.8, 5.18, 11.47], [3.59, 4.15, 12.94], [1.8, 5.19, 13.68], [1.8, 3.11, 14.41], [1.8, 5.19, 15.88], [1.8, 3.11, 16.61], [3.59, 4.15, 17.34], [1.8, 3.11, 18.81], [3.59, 4.15, 19.54], [1.8, 5.19, 20.28], [3.53, 4.11, 21.77], [1.76, 5.17, 22.56], [1.72, 3.19, 23.39], [1.88, 5.37, 24.86], [1.77, 3.06, 25.54], [3.52, 3.59, 26.52], [0.0, 8.3, 7.06], [7.18, 6.21, 7.85], [1.8, 7.26, 8.59], [0.0, 6.22, 10.0], [1.79, 7.26, 10.75], [0.0, 8.3, 11.47], [1.8, 7.26, 12.94], [0.0, 8.3, 13.68], [0.0, 6.22, 14.41], [0.0, 8.3, 15.88], [0.0, 6.22, 16.61], [1.8, 7.26, 17.34], [0.0, 6.22, 18.81], [1.8, 7.26, 19.54], [0.0, 8.3, 20.28], [1.78, 7.24, 21.8], [0.04, 8.3, 22.51], [7.05, 6.05, 23.27], [0.52, 7.93, 24.65], [6.97, 6.1, 25.42], [2.56, 7.73, 26.59], [5.39, 5.19, 7.06], [5.39, 3.1, 7.85], [0.0, 4.15, 8.59], [5.39, 3.11, 10.0], [7.18, 4.15, 10.75], [5.39, 5.18, 11.47], [7.19, 4.15, 12.94], [5.39, 5.19, 13.68], [5.39, 3.11, 14.41], [5.39, 5.19, 15.88], [5.39, 3.11, 16.61], [7.19, 4.15, 17.34], [5.39, 3.11, 18.81], [0.0, 4.15, 19.54], [5.39, 5.19, 20.28], [0.04, 4.11, 21.71], [5.34, 5.16, 22.47], [5.43, 3.2, 23.25], [5.13, 5.16, 24.88], [5.34, 3.0, 25.43], [7.14, 4.1, 25.93], [3.6, 8.3, 7.06], [3.59, 6.21, 7.85], [5.39, 7.26, 8.59], [3.59, 6.22, 10.0], [5.38, 7.26, 10.75], [3.59, 8.3, 11.47], [5.39, 7.26, 12.94], [3.59, 8.3, 13.68], [3.59, 6.22, 14.41], [3.59, 8.3, 15.88], [3.59, 6.22, 16.61], [5.39, 7.26, 17.34], [3.59, 6.22, 18.81], [5.39, 7.26, 19.54], [3.59, 8.3, 20.28], [5.4, 7.3, 21.73], [3.62, 8.3, 22.4], [3.62, 6.25, 23.16], [3.51, 8.46, 24.47], [3.57, 6.53, 25.29], [5.41, 7.46, 25.96], [1.8, 11.41, 7.06], [1.79, 9.33, 7.85], [3.59, 10.37, 8.59], [1.8, 9.33, 10.0], [3.59, 10.37, 10.75], [1.8, 11.41, 11.47], [3.59, 10.37, 12.94], [1.8, 11.41, 13.68], [1.8, 9.33, 14.41], [1.8, 11.41, 15.88], [1.8, 9.33, 16.61], [3.59, 10.37, 17.34], [1.8, 9.33, 18.81], [3.59, 10.37, 19.54], [1.8, 11.41, 20.28], [3.69, 10.33, 21.76], [1.79, 11.4, 22.5], [1.74, 9.44, 23.13], [1.88, 11.36, 24.75], [1.78, 9.33, 25.4], [3.74, 10.5, 26.37], [5.39, 11.41, 7.06], [5.39, 9.33, 7.85], [0.0, 10.37, 8.59], [5.39, 9.33, 10.0], [7.18, 10.37, 10.75], [5.39, 11.41, 11.47], [7.19, 10.37, 12.94], [5.39, 11.41, 13.68], [5.39, 9.33, 14.41], [5.39, 11.41, 15.88], [5.39, 9.33, 16.61], [7.19, 10.37, 17.34], [5.39, 9.33, 18.81], [0.0, 10.37, 19.54], [5.39, 11.41, 20.28], [7.13, 10.35, 21.7], [5.44, 11.39, 22.48], [5.54, 9.29, 23.35], [5.33, 11.52, 24.58], [5.27, 9.46, 25.43], [7.08, 10.19, 25.84], [6.28, 2.82, 48.07], [3.93, 2.83, 48.96], [3.22, 0.75, 47.53], [0.5, 0.75, 47.38], [6.78, 4.9, 44.88], [4.13, 4.91, 45.0], [3.23, 2.83, 43.65], [0.58, 2.83, 43.61], [6.83, 2.83, 41.14], [4.17, 2.83, 41.17], [3.23, 0.76, 39.85], [0.58, 0.75, 39.81], [6.83, 4.9, 37.34], [4.17, 4.91, 37.37], [3.23, 2.83, 36.05], [0.58, 2.83, 36.01], [6.83, 2.83, 33.54], [4.17, 2.83, 33.57], [3.32, 0.75, 32.18], [0.66, 0.75, 32.32], [6.78, 4.79, 29.8], [4.11, 5.07, 29.8], [3.17, 2.91, 28.69], [0.57, 2.78, 28.49], [6.28, 6.97, 48.07], [3.93, 6.98, 48.96], [3.22, 4.9, 47.53], [0.5, 4.9, 47.38], [6.78, 9.05, 44.88], [4.13, 9.05, 45.0], [3.23, 6.98, 43.65], [0.58, 6.98, 43.61], [6.83, 6.97, 41.14], [4.17, 6.98, 41.17], [3.23, 4.91, 39.85], [0.58, 4.9, 39.81], [6.83, 9.05, 37.34], [4.17, 9.05, 37.37], [3.23, 6.98, 36.05], [0.58, 6.98, 36.01], [6.83, 6.97, 33.54], [4.17, 6.98, 33.57], [3.22, 4.9, 32.26], [0.57, 4.9, 32.24], [6.85, 9.07, 29.57], [4.18, 9.01, 29.84], [2.77, 7.1, 28.74], [0.22, 6.81, 28.29], [6.28, 11.12, 48.07], [3.93, 11.12, 48.96], [3.22, 9.05, 47.53], [0.5, 9.05, 47.38], [6.78, 0.75, 44.88], [4.13, 0.76, 45.0], [3.23, 11.13, 43.65], [0.58, 11.12, 43.61], [6.83, 11.12, 41.14], [4.17, 11.13, 41.17], [3.23, 9.05, 39.85], [0.58, 9.05, 39.81], [6.83, 0.75, 37.34], [4.17, 0.76, 37.37], [3.23, 11.13, 36.05], [0.58, 11.12, 36.01], [6.83, 11.12, 33.54], [4.17, 11.13, 33.57], [3.17, 9.06, 32.3], [0.53, 9.04, 32.12], [6.96, 0.75, 29.88], [4.28, 0.76, 29.71], [3.21, 11.07, 28.62], [0.62, 11.24, 28.39]], "largest_force_eV_per_A": 0.075}, "run_times": ["structure search with the learned potential PET-MAD and D3 (240 atoms): 445 s on 16 vCPUs (Intel Xeon).", "r²SCAN+rVV10 potentials and edges of a bulk crystal in our DFT code, 2 runs (3 to 4 atoms): 3 to 6 s each on 16 vCPUs (AMD EPYC).", "HSE06 band edges of a bulk crystal in our DFT code, 2 runs (3 to 4 atoms): 7 to 26 s each on 16 vCPUs (Intel Xeon).", "r²SCAN+rVV10 relaxation of a slab in our DFT code, 3 runs (72 to 240 atoms): 60 to 1,372 s each on 16 vCPUs (AMD EPYC).", "r²SCAN+rVV10 single point of a slab in our DFT code, 3 runs (72 to 240 atoms): 74 to 504 s each on 16 vCPUs (AMD EPYC, Intel Xeon)."]}